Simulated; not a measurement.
{"formula": "Ac3MoO6Cl3", "space_group": "P6_3/m", "property": "Bader charges", "method": {"name": "r²SCAN, with Bader's analysis of the density", "program": "our DFT code", "known_error": "In our tests on over 100 crystals, our DFT code's and VASP's mean charges of an element differed by 0.01 e in the median, and by about 0.3 e at most, in perchlorates, where our DFT code's match a calculation with all the electrons."}, "notes": ["A Bader charge is not an oxidation state: in a salt it's usually smaller, and in an alloy it also counts how the atoms share the space.", "Our own script averages the atoms' charges, and gives any maximum of the density on a bond between two like atoms of a non-metal or metalloid to those atoms.", "The values leave out spin–orbit coupling.", "The remaining notes are on the crystal's structure and ground state.", "The gap in r²SCAN is typically 20 to 30% too narrow, by our tests."], "values": {"mean_charges_e": {"Ac": 2.33, "Mo": 2.8, "O": -1.24, "Cl": -0.78}, "mean_basin_volumes_Å3": {"Ac": 20.7, "Mo": 9.0, "O": 12.7, "Cl": 26.4}}, "structure": {"cell": {"a": 9.681, "c": 5.573}, "sites": [["Ac", "6h", 0.4051, 0.0902, 0.25], ["Mo", "2c", "1/3", "2/3", 0.25], ["O", "12i", 0.1678, 0.5294, 0.0275], ["Cl", "6h", 0.047, 0.8058, 0.25]], "relaxed_in": "r²SCAN", "starting_structure": "a guess, made by putting other elements into another crystal's structure, and relaxing or resizing it with learned potentials"}, "ground_state": {"method": "r²SCAN", "program": "our DFT code", "energy_above_hull_meV_per_atom": 0, "magnetic_order": "none"}, "run_times": {"this_property": ["Our DFT code, r²SCAN single point with Bader charges (26 atoms, 112 k-points): 15 s on 16 vCPUs (Intel Xeon)."]}}